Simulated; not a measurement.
{"formula": "YTi2Sn", "space_group": "Cmcm", "property": "magnetic ground state among collinear orders", "method": {"name": "r²SCAN", "program": "dft", "known_error": "On metals with no moment on V to Ni or in an f shell in our tests, it told rightly whether a magnet has a net moment or is an antiferromagnet in 4 of 7, gave moments to 7 of 18 that have no magnetic order, and made weak magnets' moments several times too large. Its competing phases and elements may have used one too. Put on one zero, their energies agreed within 0.13 meV per atom in nine of ten, but about one magnetic run in fifty ended in another state."}, "notes": ["The moments are spins alone, and a site's is that within a sphere whose radius is about 0.4 of its atom's shortest bond.", "A label such as Ti1 counts that element's sites, in the structure's order.", "The values with spin–orbit coupling rest on a further run, with no atom moved and the spins started along c. All the others leave it out.", "The polarisation is averaged over about 0.1 eV."], "caution": "Some of these results are doubtful; see the notes after them.", "structure": {"cell": {"a": 4.208, "b": 20.285, "c": 4.209}, "sites": [["Y", "4c", 0, 0.1894, 0.25], ["Ti", "4c", 0, 0.5466, 0.25], ["Ti", "4c", 0, 0.9535, 0.25], ["Sn", "4c", 0, 0.3502, 0.25]], "relaxed_in": "r²SCAN", "starting_structure": "a guess, made by putting other elements into another crystal's structure, and relaxing or resizing it with learned potentials"}, "values": {"magnetic_order": "ferromagnetic", "kind_of_order_is_decided_in_this_method": false, "net_moment_μB_per_formula_unit": 0.36, "magnetisation_T": 0.047, "site_moments_μB": {"Y": 0.13, "Ti1": -0.06, "Ti2": 0.07}, "spin_polarisation_at_fermi_level_percent": 19, "with_spin_orbit": {"net_spin_moment_μB_per_formula_unit": 0.36}, "without_it_on_the_same_k_points": {"net_spin_moment_μB_per_formula_unit": 0.36}, "list_of_orders": [{"order": "parallel spins", "energy_meV_per_magnetic_atom": 0}, {"order": "no moments", "energy_meV_per_magnetic_atom": 12.3}]}, "ground_state": {"method": "r²SCAN", "program": "dft", "energy_above_hull_meV_per_atom": 1}, "notes_on_the_results": {"notes": ["By their coarse meshes of k-points, the list's energies can be several meV off.", "The magnetic order is undecided, since a rougher run with opposed spins, which are slight within the atomic spheres, ended near or below parallel spins and wasn't followed up. The values are for the lowest of the other states. DFT often gives a metal weak moments that the real one lacks, so this one's may not be real.", "No state is clearly lower than this one, of those found from seven collinear starts. The list's distances and energies, per magnetic atom, are from rougher runs with fewer k-points, on the structure relaxed from parallel spins. With the two compared states relaxed and with the full k-points, the best other state lies 10.6 meV per magnetic atom higher. One rougher run, whose opposed spins are slight within the atomic spheres, ended 0.7 meV per magnetic atom below parallel spins, and isn't counted among the other states. So parallel spins may lead by less or not at all. The atoms that count as magnetic here are all of the Y and half of the Ti."]}}